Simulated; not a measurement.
{"material": "Cmcm Nb₂B₃(010) on I4₁/amd HfSiO₄(100)", "family": "metals on semiconductors and insulators", "design": {"substrate": "HfSiO4", "film": "Nb2B3", "fit": 1}, "method": "One abrupt interface between two stoichiometric slabs in vacuum, at 0 K, with the film strained to the substrate. Indices are on the axes of each space group's standard setting. Each crystal was relaxed beforehand in r²SCAN+rVV10 in VASP. The learned potential PET-MAD ranked its faces and endings, and with D3 chose the arrangement, and but for magnetic metals and some other magnets set the film's thinning and inner displacements and each slab's far face, which DFT holds as they are. r²SCAN+rVV10 in our DFT code (PAW, 480 eV, dipole correction) relaxed up to 6 Å on each side of the interface, and the same atoms of each slab alone, for up to three pairs of endings. The values are those of the pair with the highest work of separation less the cost of its two cuts, which is the potential's less what the bare slabs gain in DFT. Band edges are those of the unstrained bulk crystals in HSE06, plus any spin–orbit shift from r²SCAN in VASP, lined up by the atoms' potentials in each slab's middle, and followed to the interface along any field there.", "check_against_measurements": {"summary": "The barriers were compared with published measurements on 249 pairs, whatever face was measured and with a pair's two barriers related by its measured gap, and were 0.45 eV off for electrons and 0.53 for holes (root mean square), with the largest misses on wide gaps. Their differences between two substrates under one metal beat predicting none, though for electrons only narrowly without the gaps of over 5 eV, but those between two metals on one substrate didn't: they were 0.44 eV off against 0.38, though 70% of those measured at 0.2 eV or more had the right sign. The works were compared with those of 62 pairs, mostly from liquid drops on ceramics or glass and then raised by 28% (the median by which the solid metals' calculated surface energies exceed their liquids' measured surface tensions), and were 0.76 J/m² too high on average, most of all on nitrides, SiC and diamond, and their differences were worse than predicting none (1.04 against 0.54 J/m²). The dipole is unchecked. Where two metals' barriers were calculated to differ by 0.65 eV or more, the measured difference was typically a third of that, so a ranking of metals is the calculation's, and may not hold in real contacts. The 25 electron barriers that were calculated at 0.6 eV or less, with 1.5 eV or more for holes, were 0.5 eV too low on average. About a fifth of the library was added after this comparison: most of its magnets, ordered alloys and semimetals, every crystal of over 24 atoms, and those with Pr, Nd or a noble gas. Eleven electron barriers with those metals, seven of them Cr's, were then 0.77 eV off, or 0.43 without Cr on BN, which was 2.2 eV too low. Three more were stopped unfinished.", "properties": {"electron barrier": {"bar": "missed, with an error in a change of substrate of 0.63 eV, against a bar of 0.40 and 1.31 for predicting no change", "least_change_taken_as_resolved": "0.65 eV"}, "hole barrier": {"bar": "missed, with an error in a change of substrate of 0.80 eV, against a bar of 0.40 and 1.71 for predicting no change", "least_change_taken_as_resolved": "0.8 eV"}}, "failed": {"a barrier's change between two metals on one substrate": "an error of 0.44 eV, against a bar of 0.40 and 0.38 for predicting no change", "work of separation": "an error in a change of 1.04 J/m², against a bar of 0.45 and 0.54 for predicting no change"}}, "known_limit": "Against measurements of liquid metals on crystals with a gap, this method's works of separation did worse than predicting no change. They are those of ideal, clean faces, and can be many times the measured ones, above all on diamond, SiC and nitrides.", "warnings": ["Nothing tests how far the two crystals would react in time, or whether this interface could be grown. Other faces, endings or oxygen contents can give very different values."], "substrate": {"formula": "HfSiO4", "space_group": "I4_1/amd", "lattice_lengths_A": [6.557, 6.557, 5.963], "face": "(100)", "cells_in_the_ending": 1, "outer_planes_before_relaxing": "O₂, Hf₂Si₂O₄ at 1.2 Å, O₂ at 2.4 Å", "on_the_relaxed_bare_face": "each element's outermost atom lies at a depth of 0.0 Å for O, 1.1 Å for Si and 1.2 Å for Hf", "hse06_gap_eV": 7.29, "r2scan_rvv10_gap_without_spin_orbit_coupling_eV": 6.06, "spin_orbit_coupling_included": true, "bare_ionisation_energy_eV": 9.15, "bare_electron_affinity_eV": 1.86}, "film": {"formula": "Nb2B3", "space_group": "Cmcm", "lattice_lengths_A": [3.302, 19.476, 3.123], "face": "(010)", "cells_in_the_ending": 1, "outer_planes_before_relaxing": "Nb, B at 0.7 Å, B at 1.7 Å, Nb at 2.6 Å", "on_the_relaxed_bare_face": "each element's outermost atom lies at a depth of 0.0 Å for Nb and 0.7 Å for B", "note": "The lattice lengths are the unstrained crystal's, and the bare levels the strained film's.", "bare_work_function_eV": 4.36}, "fit": "4 cells of Nb₂B₃(010) on 1 of HfSiO₄(100), with [001] along [001], in 39.1 Å² and 152 atoms; the film is strained by −0.7% and −4.5% in the plane and +1.5% along its normal", "values": {"electron_barrier_eV": 1.99, "hole_barrier_eV": 5.3, "work_of_separation_J_per_m2": 1.61, "shortest_distance_across_A": 2.33, "interface_dipole_eV": 0.5}, "standard_errors": {}, "definitions": {"electron_barrier_eV": "The substrate's conduction edge less the Fermi level.", "hole_barrier_eV": "The Fermi level less the substrate's valence edge.", "work_of_separation_J_per_m2": "The energy to part the interface into two relaxed slabs, with the film still strained.", "shortest_distance_across_A": "The shortest distance between an atom of the substrate and one of the film.", "interface_dipole_eV": "How far joining raises the film's levels against the substrate's, from where a common vacuum level puts them."}, "search": ["the learned potential PET-MAD, with D3's dispersion, relaxed 32 placings, and has a work of separation of 1.75 J/m² for this one", "HfSiO₄ ends, before relaxing and in one cell of its face, in O₂, Hf₂Si₂O₄ at 1.2 Å, O₂ at 2.4 Å", "Nb₂B₃ ends, before relaxing and in one cell of its face, in Nb, B at 0.7 Å, B at 1.7 Å, Nb at 2.6 Å"], "other_endings": [], "bonding": "shortest distance across 2.33 Å (Nb–O, the film's atom first); contacts within 1.17 times their covalent radii and 0.7 Å of both atoms' shortest: Nb–O 10.2 per nm² at 2.33–2.37 Å, Nb–Hf 10.2 per nm² at 3.33–3.39 Å", "structure": {"cell_A": [[5.963, 0.0, 0.0], [0.0, 6.557, 0.0], [0.0, 0.0, 51.2]], "symbols": "O O Hf Hf Si Si O O O O O O O O Hf Hf Si Si O O O O O O O O Hf Hf Si Si O O O O O O O O Hf Hf Si Si O O O O O O O O Hf Hf Si Si O O O O O O O O Hf Hf Si Si O O O O O O Nb B B Nb B B Nb B B Nb Nb B B Nb B B Nb B B Nb Nb B B Nb B B Nb B B Nb Nb B B Nb B B Nb B B Nb Nb B B Nb B B Nb B B Nb Nb B B Nb B B Nb B B Nb Nb B B Nb B B Nb B B Nb Nb B B Nb B B Nb B B Nb", "substrate_atoms": 72, "positions_from_the_learned_potential_A": [[4.72, 3.28, 6.52], [5.71, 0.0, 6.52], [1.42, 6.56, 7.75], [3.05, 3.28, 7.75], [5.93, 3.28, 7.57], [4.51, 6.55, 7.57], [1.11, 2.09, 7.57], [3.36, 1.18, 7.57], [1.11, 4.46, 7.57], [3.36, 5.37, 7.57], [5.49, 6.56, 8.92], [4.95, 3.28, 8.92], [1.88, 6.56, 9.77], [2.59, 3.28, 9.77], [4.49, 3.28, 10.97], [5.94, 6.56, 10.97], [2.97, 6.56, 10.98], [1.5, 3.28, 10.98], [4.04, 5.34, 10.99], [0.43, 4.49, 10.99], [4.04, 1.21, 10.99], [0.43, 2.06, 10.99], [2.57, 3.28, 12.2], [1.9, 6.56, 12.2], [4.89, 3.28, 13.05], [5.55, 6.56, 13.05], [1.49, 6.56, 14.26], [2.98, 3.28, 14.26], [0.0, 3.28, 14.26], [4.47, 6.56, 14.26], [1.08, 2.07, 14.26], [3.4, 1.21, 14.26], [1.08, 4.49, 14.26], [3.4, 5.34, 14.26], [5.55, 0.0, 15.48], [4.89, 3.28, 15.48], [1.9, 6.56, 16.33], [2.57, 3.28, 16.33], [4.47, 3.28, 17.54], [0.0, 6.56, 17.54], [2.98, 6.56, 17.54], [1.49, 3.28, 17.54], [4.06, 5.34, 17.54], [0.41, 4.49, 17.54], [4.06, 1.21, 17.54], [0.41, 2.07, 17.54], [2.57, 3.28, 18.75], [1.9, 6.56, 18.75], [4.89, 3.28, 19.61], [5.55, 6.56, 19.61], [1.49, 6.56, 20.76], [2.96, 3.28, 20.79], [5.95, 3.28, 20.82], [4.47, 6.56, 20.81], [1.07, 2.07, 20.82], [3.4, 1.21, 20.85], [1.07, 4.49, 20.82], [3.4, 5.34, 20.85], [5.57, 0.0, 22.01], [4.95, 3.28, 22.1], [1.88, 6.56, 22.89], [2.44, 3.28, 22.92], [4.47, 3.28, 24.16], [0.05, 0.0, 24.03], [3.1, 6.56, 23.95], [1.5, 3.28, 24.22], [4.13, 5.33, 23.88], [0.44, 4.51, 24.46], [4.13, 1.23, 23.87], [0.44, 2.04, 24.46], [2.69, 3.28, 25.33], [2.26, 0.0, 25.33], [4.16, 0.0, 44.68], [5.65, 4.92, 43.97], [4.16, 4.92, 43.03], [5.65, 0.0, 42.09], [4.15, 4.92, 41.2], [5.65, 4.92, 40.29], [4.16, 0.0, 39.41], [5.65, 4.92, 38.48], [4.16, 4.92, 37.52], [5.65, 0.0, 36.77], [4.16, 4.92, 34.89], [5.65, 0.0, 34.14], [4.16, 0.0, 33.18], [5.65, 4.92, 32.25], [4.16, 0.0, 31.36], [5.65, 0.0, 30.45], [4.15, 1.64, 29.55], [5.65, 0.0, 28.61], [4.17, 6.56, 27.71], [5.67, 1.66, 26.86], [4.16, 3.28, 44.68], [5.65, 1.64, 43.97], [4.16, 1.64, 43.03], [5.65, 3.28, 42.09], [4.15, 1.64, 41.2], [5.65, 1.64, 40.29], [4.16, 3.28, 39.41], [5.65, 1.64, 38.48], [4.16, 1.64, 37.52], [5.65, 3.28, 36.77], [4.16, 1.64, 34.89], [5.65, 3.28, 34.14], [4.16, 3.28, 33.18], [5.65, 1.64, 32.25], [4.16, 3.28, 31.36], [5.65, 3.28, 30.45], [4.15, 4.92, 29.55], [5.65, 3.28, 28.62], [4.16, 3.28, 27.75], [5.67, 4.9, 26.86], [1.17, 0.0, 44.68], [2.67, 4.92, 43.97], [1.17, 4.92, 43.03], [2.67, 0.0, 42.09], [1.17, 4.92, 41.2], [2.66, 4.92, 40.29], [1.17, 0.0, 39.41], [2.66, 4.92, 38.48], [1.17, 4.92, 37.52], [2.66, 0.0, 36.77], [1.17, 4.92, 34.89], [2.66, 0.0, 34.14], [1.17, 0.0, 33.18], [2.66, 4.92, 32.25], [1.17, 0.0, 31.36], [2.67, 0.0, 30.46], [1.18, 1.65, 29.55], [2.67, 0.0, 28.65], [1.18, 0.0, 27.76], [2.67, 1.62, 26.89], [1.17, 3.28, 44.68], [2.67, 1.64, 43.97], [1.17, 1.64, 43.03], [2.67, 3.28, 42.09], [1.17, 1.64, 41.2], [2.66, 1.64, 40.29], [1.17, 3.28, 39.41], [2.66, 1.64, 38.48], [1.17, 1.64, 37.52], [2.66, 3.28, 36.77], [1.17, 1.64, 34.89], [2.66, 3.28, 34.14], [1.17, 3.28, 33.18], [2.66, 1.64, 32.25], [1.17, 3.28, 31.36], [2.66, 3.28, 30.46], [1.18, 4.92, 29.55], [2.67, 3.28, 28.64], [1.18, 3.28, 27.73], [2.67, 4.94, 26.89]], "relaxed_positions_A": [[4.72, 3.28, 6.52], [5.71, 0.0, 6.52], [1.42, 6.56, 7.75], [3.05, 3.28, 7.75], [5.93, 3.28, 7.57], [4.51, 6.55, 7.57], [1.11, 2.09, 7.57], [3.36, 1.18, 7.57], [1.11, 4.46, 7.57], [3.36, 5.37, 7.57], [5.49, 6.56, 8.92], [4.95, 3.28, 8.92], [1.88, 6.56, 9.77], [2.59, 3.28, 9.77], [4.49, 3.28, 10.97], [5.94, 6.56, 10.97], [2.97, 6.56, 10.98], [1.5, 3.28, 10.98], [4.04, 5.34, 10.99], [0.43, 4.49, 10.99], [4.04, 1.21, 10.99], [0.43, 2.06, 10.99], [2.57, 3.28, 12.2], [1.9, 6.56, 12.2], [4.89, 3.28, 13.05], [5.55, 6.56, 13.05], [1.49, 6.56, 14.26], [2.98, 3.28, 14.26], [0.0, 3.28, 14.26], [4.47, 6.56, 14.26], [1.08, 2.07, 14.26], [3.4, 1.21, 14.26], [1.08, 4.49, 14.26], [3.4, 5.34, 14.26], [5.55, 0.0, 15.48], [4.89, 3.28, 15.48], [1.9, 6.56, 16.33], [2.57, 3.28, 16.33], [4.47, 3.28, 17.54], [0.0, 6.56, 17.54], [2.98, 6.56, 17.54], [1.49, 3.28, 17.54], [4.06, 5.34, 17.54], [0.41, 4.49, 17.54], [4.06, 1.21, 17.54], [0.41, 2.07, 17.54], [2.57, 3.28, 18.75], [1.9, 6.56, 18.75], [4.89, 3.28, 19.61], [5.55, 6.56, 19.61], [1.48, 6.56, 20.8], [2.97, 3.28, 20.84], [5.96, 3.28, 20.83], [4.48, 6.56, 20.82], [1.08, 2.07, 20.81], [3.4, 1.22, 20.83], [1.08, 4.49, 20.81], [3.4, 5.34, 20.83], [5.58, -0.0, 22.0], [4.92, 3.28, 22.08], [1.9, 6.56, 22.87], [2.46, 3.28, 22.91], [4.47, 3.28, 24.2], [0.06, 0.0, 24.07], [3.08, 6.56, 23.98], [1.5, 3.28, 24.21], [4.12, 5.33, 23.9], [0.44, 4.5, 24.39], [4.12, 1.23, 23.9], [0.44, 2.05, 24.39], [2.66, 3.28, 25.34], [2.15, 0.0, 25.29], [4.12, 0.0, 44.75], [5.62, 4.92, 44.04], [4.13, 4.92, 43.09], [5.62, 0.0, 42.15], [4.12, 4.92, 41.26], [5.61, 4.92, 40.36], [4.12, 0.0, 39.48], [5.62, 4.92, 38.54], [4.12, 4.92, 37.59], [5.62, 0.0, 36.84], [4.12, 4.92, 34.95], [5.62, 0.0, 34.2], [4.12, 0.0, 33.24], [5.62, 4.92, 32.31], [4.13, 0.0, 31.42], [5.62, 0.0, 30.51], [4.12, 1.64, 29.59], [5.61, 0.0, 28.65], [4.12, 6.56, 27.76], [5.62, 1.64, 26.94], [4.12, 3.28, 44.75], [5.62, 1.64, 44.04], [4.13, 1.64, 43.09], [5.62, 3.28, 42.15], [4.12, 1.64, 41.26], [5.61, 1.64, 40.36], [4.12, 3.28, 39.48], [5.62, 1.64, 38.54], [4.12, 1.64, 37.59], [5.62, 3.28, 36.84], [4.12, 1.64, 34.95], [5.62, 3.28, 34.2], [4.12, 3.28, 33.24], [5.62, 1.64, 32.31], [4.13, 3.28, 31.41], [5.61, 3.28, 30.51], [4.12, 4.92, 29.59], [5.61, 3.28, 28.65], [4.12, 3.28, 27.78], [5.62, 4.92, 26.94], [1.14, 0.0, 44.75], [2.63, 4.92, 44.04], [1.14, 4.92, 43.09], [2.63, 0.0, 42.15], [1.14, 4.92, 41.26], [2.63, 4.92, 40.36], [1.14, 0.0, 39.48], [2.63, 4.92, 38.54], [1.14, 4.92, 37.59], [2.63, 0.0, 36.84], [1.14, 4.92, 34.95], [2.63, 0.0, 34.2], [1.14, 0.0, 33.24], [2.63, 4.92, 32.31], [1.14, 0.0, 31.41], [2.63, 0.0, 30.52], [1.14, 1.65, 29.58], [2.64, 0.0, 28.7], [1.14, 0.0, 27.8], [2.64, 1.61, 26.96], [1.14, 3.28, 44.75], [2.63, 1.64, 44.04], [1.14, 1.64, 43.09], [2.63, 3.28, 42.15], [1.14, 1.64, 41.26], [2.63, 1.64, 40.36], [1.14, 3.28, 39.48], [2.63, 1.64, 38.54], [1.14, 1.64, 37.59], [2.63, 3.28, 36.84], [1.14, 1.64, 34.95], [2.63, 3.28, 34.2], [1.14, 3.28, 33.24], [2.63, 1.64, 32.31], [1.14, 3.28, 31.41], [2.63, 3.28, 30.51], [1.14, 4.91, 29.58], [2.63, 3.28, 28.65], [1.14, 3.28, 27.74], [2.64, 4.95, 26.96]], "largest_force_eV_per_A": 0.063}, "run_times": ["structure search with the learned potential PET-MAD and D3 (152 atoms): 355 s on 16 vCPUs (AMD EPYC).", "r²SCAN+rVV10 potentials and edges of a bulk crystal in our DFT code (12 atoms): 7 s on 16 vCPUs (AMD EPYC).", "HSE06 band edges of a bulk crystal in our DFT code (12 atoms): 29 s on 16 vCPUs (Intel Xeon).", "r²SCAN+rVV10 relaxation of a slab in our DFT code, 2 runs (72 to 152 atoms): 107 to 1,284 s each on 16 vCPUs (AMD EPYC).", "r²SCAN+rVV10 single point of a slab in our DFT code, 2 runs (72 to 152 atoms): 75 to 344 s each on 16 vCPUs (AMD EPYC).", "r²SCAN+rVV10 relaxation of a slab in our DFT code (80 atoms): 210 s on 16 vCPUs (AMD EPYC).", "r²SCAN+rVV10 single point of a slab in our DFT code (80 atoms): 127 s on 16 vCPUs (AMD EPYC)."]}